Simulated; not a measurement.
{"title": "S dissolved in CoSi, between its sites and at its vacancies", "series": ["Light impurities in CoSi, at Co vacancies", "Light impurities in CoSi, at Si vacancies", "Light impurities in CoSi, between the sites", "S in silicides, at vacancies", "S in silicides, between the sites"], "method": "Plane-wave PAW DFT in VASP 6.6.1, in a neutral periodic cell of the ideal crystal, of fixed size, with no spin–orbit coupling. The supercells have no spin, though PBEsol tested the guest's main structures for a moment. The learned potentials PET-OMat-S 1.0 and PET-MAD-S 1.6 proposed structures and shaped the optimiser's steps, and give none of the values. r²SCAN relaxed them with quicker settings: a coarse 2×2×2 k-mesh, a smearing of 0.2 eV, a cutoff of 400 eV, and softer PAW datasets, some with fewer semicore shells. Those also gave the guest's force constants, by central differences with the host held still. Its final energies are single points at 500 eV, with the recommended or harder datasets, on a 5×5×5 mesh in the coarse mesh's density (Harris's energy), extrapolated from a smearing of 0.1 eV to none. For those each structure was given any symmetry that it had within 0.1 Å, and stretched to those datasets' lattice, which was relaxed at 800 eV. r²SCAN+rVV10, PBEsol and RPBE gave single points at those structures on the coarse mesh, stretched to each one's own lattice (for r²SCAN+rVV10 only to first order, by the pressure), and take r²SCAN's correction for the mesh and its force constants. Each relaxed its own gases and elements.", "search": "Each potential relaxed the guest from starts all over the crystal and within 2.8 Å of each vacancy, and shook the lowest forms. Forms with a neighbour of another element in the vacancy, and the guest at that neighbour's site, were also sought. r²SCAN screened the unlike low ones by single points, and relaxed the likeliest. A lower form can be missed, and the guest meets no other defect or guest. Twenty random cases were searched again, harder and from another seed but with the same potentials. They gave no lower interstitial, and one trap that was 0.04 eV lower. ", "definitions": "A solution energy is that of putting one guest atom in the crystal, in the lowest form found, and is positive where that costs energy. It's static unless it has the zero-point energies, of the guest and the gas alone. At a vacancy the guest may take the empty site or lie beside it, and the removed atom joins its own pure element (hexagonal close-packed Co; diamond-cubic Si), so those energies are lower in a crystal that is poor in that element, and the sites are not for one equilibrium. A binding energy is that gained when an interstitial guest meets a vacancy that is already there. A solubility is the guests per host atom in equilibrium with 1 bar of each named gas, for an ideal gas and guests that don't meet. Above about −2 it only says how far the guest's activity must fall for the solution to be dilute, and any compound that the guest forms with the host would cap it. Values at a temperature count the guest's own harmonic vibrations and its equivalent places, but not the host's vibrations, expansion, melting or changes of phase, which can be worth a decade or two. A relaxation volume is the defect's swelling of the crystal at a fixed shape: the rise in the cell's pressure times its volume, over the bulk modulus for an even scaling of the perfect crystal. A free crystal's can differ much where the crystal is anisotropic or its atoms shift under pressure, and a small one even in sign. The strain energy is roughly what the even swelling would release, and hasn't been taken off.", "known_errors": "We found no sound measurement for this sort of guest and host, so these values are unchecked. In tests, a still finer mesh moved solution and binding energies by up to 0.07 eV (6%) in eight cases, harder datasets at 600 eV by up to 0.04 eV (1%) in six, and a self-consistent density moved five solution energies by up to 0.03 eV (1%). Seventeen metals' vacancies were within 3% of a second program's. The fine mesh's own correction can be 0.6 eV (20 to 60%), so the other methods, which borrow it, aren't wholly independent. The cell's size wasn't tested. Relaxation volumes come from the coarse mesh, and were up to 12% off for five interstitials, and probably about 20% for copper's vacancy, though one doubtful test gave 50%.", "doubts": ["Some of these results are doubtful; see the notes after them."], "host": {"name": "CoSi", "structure": "FeSi type", "space_group": "P2_13 (198)", "r²SCAN lattice constants, Å": [4.384, 4.384, 4.384], "r²SCAN bulk modulus, under a uniform stretch with no relaxation, GPa": 252, "supercell": "128 sites, about 12 Å or more from their images", "formation energy, eV per atom": {"r²SCAN": -0.51, "r²SCAN+rVV10": -0.53, "PBEsol": -0.74, "RPBE": -0.56}, "r²SCAN mean Bader charges, e": {"Co": -0.54, "Si": 0.54}}, "forms": {"as an interstitial": {"solution energy, eV": {"from S₂ gas": {"static": {"r²SCAN": 6.42, "r²SCAN+rVV10": 6.31, "PBEsol": 5.69, "RPBE": 5.9}, "with zero-point energies": {"r²SCAN": 6.49, "r²SCAN+rVV10": 6.38, "PBEsol": 5.76, "RPBE": 5.96}}, "from H₂S, leaving H₂": {"static": {"r²SCAN": 7.24, "r²SCAN+rVV10": 7.13, "PBEsol": 6.66, "RPBE": 6.67}, "with zero-point energies": {"r²SCAN": 7.19, "r²SCAN+rVV10": 7.08, "PBEsol": 6.61, "RPBE": 6.62}}}, "agreement": "r²SCAN, r²SCAN+rVV10, PBEsol and RPBE put the static solution energy from S₂ gas from 5.69 to 6.42 eV, a spread of 11% of r²SCAN's value.", "log₁₀ of the solubility in this form": {"under S₂": {"100 °C": {"r²SCAN": -92.5, "r²SCAN+rVV10": -91.0, "PBEsol": -82.7, "RPBE": -85.4}, "400 °C": {"r²SCAN": -53.5, "r²SCAN+rVV10": -52.7, "PBEsol": -48.1, "RPBE": -49.6}, "800 °C": {"r²SCAN": -35.4, "r²SCAN+rVV10": -34.9, "PBEsol": -32.0, "RPBE": -32.9}}, "under H₂S and H₂": {"100 °C": {"r²SCAN": -100.4, "r²SCAN+rVV10": -98.9, "PBEsol": -92.6, "RPBE": -92.7}, "400 °C": {"r²SCAN": -56.9, "r²SCAN+rVV10": -56.1, "PBEsol": -52.6, "RPBE": -52.6}, "800 °C": {"r²SCAN": -36.5, "r²SCAN+rVV10": -36.0, "PBEsol": -33.9, "RPBE": -33.9}}}, "r²SCAN's lowest form": {"form": "The guest lies 1.21 Å from the nearest site, which is one of Si. Site with no atom of its own within 0.7 Å: Si (1.2 Å from the guest). An atom of Si (2.0 Å from the guest) lies off the sites, or shares one.", "guest's nearest atoms' distances, Å": {"Co": [1.95, 2.01, 2.3], "Si": [2.02, 2.07]}, "guest's Bader charge, e": -1.32, "guest's Bader volume, Å³": 13.5, "quanta of the guest's vibrations, meV": [45, 59, 66], "relaxation volume, Å³": 22.5, "strain energy of the fixed cell, eV": 0.29, "atoms around the guest (x y z from it, Å)": "Co -0.78 0.25 1.77; Co 1.84 -0.81 0.07; Si -1.21 -0.90 -1.34; Si 0.85 1.88 -0.01; Co -1.50 1.52 -0.83; Si 1.61 0.19 2.23; Si 1.59 0.19 -2.26; Si -1.51 -2.00 1.44; Co -2.87 -0.66 0.11; Si 0.76 -2.85 -0.03; Co 0.69 -1.93 2.25; Co 0.70 -2.00 -2.21; Si -1.48 2.43 1.44; Co -0.61 0.24 -3.14; Co 0.71 2.40 2.22; Co 0.72 2.47 -2.18; Co 2.91 1.53 -0.88; Co -1.52 -2.95 -0.84"}, "other low forms": [{"static energy over that form, eV": {"r²SCAN": 0.13, "r²SCAN+rVV10": 0.15, "PBEsol": 0.21, "RPBE": 0.15}, "in r²SCAN": {"form": "The guest lies 0.85 Å from the nearest site, which is one of Co. Site with no atom of its own within 0.7 Å: Co (0.8 Å from the guest). An atom of Co (2.0 Å from the guest) lies off the sites, or shares one.", "guest's nearest atoms' distances, Å": {"Co": [1.99, 2.23, 2.23], "Si": [2.05, 2.14]}, "guest's Bader charge, e": -1.34, "guest's Bader volume, Å³": 14.2, "quanta of the guest's vibrations, meV": [31, 53, 63], "relaxation volume, Å³": 23.3, "strain energy of the fixed cell, eV": 0.32, "atoms around the guest (x y z from it, Å)": "Co -1.59 -0.97 0.68; Si 1.75 -0.50 0.95; Si 0.43 1.28 -1.66; Co 1.32 -1.08 -1.44; Co 0.41 2.06 0.77; Co 0.52 -2.45 0.77; Si -1.75 2.07 -0.13; Si -0.94 -1.02 -2.39; Si -0.70 -1.18 2.51; Co -1.75 1.17 2.06; Co -1.75 1.17 -2.36; Si 0.51 1.18 2.93; Si -1.81 -2.76 -0.28; Si 2.69 1.97 -0.09; Si -3.40 -0.02 0.80"}}]}, "at the Co vacancy": {"lone vacancy's formation energy, eV": {"r²SCAN": 1.25, "r²SCAN+rVV10": 1.32, "PBEsol": 1.63, "RPBE": 1.38}, "solution energy, with the making of the vacancy, eV": {"from S₂ gas": {"static": {"r²SCAN": 4.5, "r²SCAN+rVV10": 4.34, "PBEsol": 3.93, "RPBE": 4.29}, "with zero-point energies": {"r²SCAN": 4.53, "r²SCAN+rVV10": 4.38, "PBEsol": 3.96, "RPBE": 4.32}}, "from H₂S, leaving H₂": {"static": {"r²SCAN": 5.32, "r²SCAN+rVV10": 5.16, "PBEsol": 4.9, "RPBE": 5.06}, "with zero-point energies": {"r²SCAN": 5.24, "r²SCAN+rVV10": 5.08, "PBEsol": 4.82, "RPBE": 4.98}}}, "binding energy, eV": {"static": {"r²SCAN": 3.18, "r²SCAN+rVV10": 3.29, "PBEsol": 3.39, "RPBE": 2.98}, "with zero-point energies": {"r²SCAN": 3.21, "r²SCAN+rVV10": 3.32, "PBEsol": 3.42, "RPBE": 3.01}}, "log₁₀ of the vacancies per host atom that would trap half of the guests": {"100 °C": {"r²SCAN": -43.9, "r²SCAN+rVV10": -45.4, "PBEsol": -46.8, "RPBE": -41.2}, "400 °C": {"r²SCAN": -24.6, "r²SCAN+rVV10": -25.5, "PBEsol": -26.3, "RPBE": -23.2}, "800 °C": {"r²SCAN": -15.7, "r²SCAN+rVV10": -16.2, "PBEsol": -16.7, "RPBE": -14.8}}, "in r²SCAN": {"form": "The guest is on a site of Co, 0.69 Å from its centre.", "guest's nearest atoms' distances, Å": {"Co": [2.15, 2.23], "Si": [2.23, 2.26, 2.38, 2.56, 2.57]}, "guest's Bader charge, e": -1.27, "guest's Bader volume, Å³": 14.7, "quanta of the guest's vibrations, meV": [32, 35, 42], "relaxation volume, Å³": 9.3, "strain energy of the fixed cell, eV": 0.05, "atoms around the guest (x y z from it, Å)": "Co -1.54 -1.07 -1.06; Si -1.84 -0.13 1.26; Co -0.28 1.13 -1.90; Si -0.24 2.21 0.38; Si 0.66 -1.03 -2.05; Si -0.27 -2.53 0.28; Si 2.04 1.18 -1.05; Co -0.26 1.17 2.47; Si 0.62 -1.02 2.58; Si 2.78 -0.14 1.07; Si -2.49 1.24 -1.10; Co 1.93 2.07 1.14; Co 1.89 -2.29 1.16; Co 2.83 -1.03 -1.06; Co -2.48 2.10 1.16"}}, "at the Si vacancy": {"lone vacancy's formation energy, eV": {"r²SCAN+rVV10": 2.9, "PBEsol": 3.14, "RPBE": 2.51}, "solution energy, with the making of the vacancy, eV": {"from S₂ gas": {"static": {"r²SCAN": 1.73, "r²SCAN+rVV10": 1.56, "PBEsol": 1.24, "RPBE": 1.84}, "with zero-point energies": {"r²SCAN": 1.76, "r²SCAN+rVV10": 1.59, "PBEsol": 1.28, "RPBE": 1.87}}, "from H₂S, leaving H₂": {"static": {"r²SCAN": 2.55, "r²SCAN+rVV10": 2.37, "PBEsol": 2.21, "RPBE": 2.61}, "with zero-point energies": {"r²SCAN": 2.47, "r²SCAN+rVV10": 2.29, "PBEsol": 2.13, "RPBE": 2.53}}}, "binding energy, eV": {"static": {"r²SCAN": 7.44, "r²SCAN+rVV10": 7.65, "PBEsol": 7.59, "RPBE": 6.57}, "with zero-point energies": {"r²SCAN": 7.47, "r²SCAN+rVV10": 7.68, "PBEsol": 7.62, "RPBE": 6.6}}, "log₁₀ of the vacancies per host atom that would trap half of the guests": {"100 °C": {"r²SCAN": -100.9, "r²SCAN+rVV10": -103.8, "PBEsol": -103.0, "RPBE": -89.1}, "400 °C": {"r²SCAN": -56.0, "r²SCAN+rVV10": -57.6, "PBEsol": -57.2, "RPBE": -49.5}, "800 °C": {"r²SCAN": -35.2, "r²SCAN+rVV10": -36.2, "PBEsol": -36.0, "RPBE": -31.1}}, "in r²SCAN": {"form": "The guest is on a site of Si, 0.05 Å from its centre.", "guest's nearest atoms' distances, Å": {"Co": [2.23, 2.23, 2.23, 2.27, 2.38, 2.38, 2.38], "Si": [2.78, 2.78, 2.78, 2.81, 2.81, 2.81]}, "guest's Bader charge, e": -0.64, "guest's Bader volume, Å³": 12.6, "quanta of the guest's vibrations, meV": [35, 35, 42], "relaxation volume, Å³": 1.0, "strain energy of the fixed cell, eV": 0.0, "atoms around the guest (x y z from it, Å)": "Co 0.82 -2.07 -0.07; Co -0.07 -0.82 2.07; Co 2.07 0.07 0.82; Co -1.31 1.31 -1.31; Co -2.23 0.06 0.82; Co 0.82 2.23 -0.06; Co -0.06 -0.82 -2.23; Si 0.82 1.44 2.23; Si -1.44 -2.23 0.82; Si 2.23 -0.82 -1.44; Si -1.43 2.27 0.82; Si -2.27 -0.82 -1.43; Si 0.82 1.43 -2.27"}}}, "notes_on_the_results": {"doubts": ["The fixed cell holds 0.29 eV of strain with the lowest interstitial, and in a larger one its energy would probably be lower by half of that or more."]}, "run_times": ["a perfect crystal, relaxed in r²SCAN in VASP, 4 runs (2 to 8 atoms): 74 to 259 s each on 32 vCPUs (AMD EPYC, Intel Xeon).", "a perfect crystal, relaxed in PBEsol in VASP, 3 runs (2 to 8 atoms): 35 to 140 s each on 32 vCPUs (AMD EPYC, Intel Xeon).", "a perfect crystal, relaxed in RPBE in VASP, 3 runs (2 to 8 atoms): 33 to 172 s each on 32 vCPUs (AMD EPYC, Intel Xeon).", "a perfect crystal, relaxed in r²SCAN+rVV10 in VASP, 3 runs (2 to 8 atoms): 77 to 322 s each on 32 vCPUs (AMD EPYC, Intel Xeon).", "a reference gas, relaxed in r²SCAN in VASP, with its vibrations, 3 runs (2 to 3 atoms): 197 to 384 s each on 16 vCPUs (AMD EPYC).", "a reference gas, relaxed in PBEsol in VASP, with its vibrations, 3 runs (2 to 3 atoms): 159 to 232 s each on 16 vCPUs (AMD EPYC).", "a reference gas, relaxed in RPBE in VASP, with its vibrations, 3 runs (2 to 3 atoms): 90 to 222 s each on 16 vCPUs (AMD EPYC, Intel Xeon).", "a reference gas, relaxed in r²SCAN+rVV10 in VASP, with its vibrations, 3 runs (2 to 3 atoms): 550 to 1,131 s each on 16 vCPUs (AMD EPYC, Intel Xeon).", "single points in r²SCAN and r²SCAN+rVV10 in VASP, with Bader charges by critic2, and r²SCAN's levels on the fine mesh, 13 runs (127 to 129 atoms): 2,757 to 12,936 s each on 32 vCPUs (AMD EPYC, Intel Xeon).", "a PBEsol single point in VASP, on the coarse mesh, 13 runs (127 to 129 atoms): 660 to 1,344 s each on 16 vCPUs (AMD EPYC, Intel Xeon).", "a RPBE single point in VASP, on the coarse mesh, 13 runs (127 to 129 atoms): 884 to 1,904 s each on 16 vCPUs (AMD EPYC, Intel Xeon).", "a search for forms and paths with the learned potential PET-OMat-S 1.0, which only proposes structures (129 atoms): 2,440 s on 8 vCPUs (AMD EPYC).", "a search for forms and paths with the learned potential PET-MAD-S 1.6, which only proposes structures (129 atoms): 2,782 s on 8 vCPUs (AMD EPYC).", "the choice of the next runs, with any further paths from the learned potential PET-OMat-S 1.0, 7 runs: 2 to 3 s each on 4 vCPUs (AMD EPYC, Intel Xeon).", "a r²SCAN single point in VASP, to screen a proposed structure, 37 runs (127 to 129 atoms): 692 to 2,610 s each on 16 vCPUs (AMD EPYC, Intel Xeon).", "a r²SCAN relaxation in VASP, with the guest's force constants, 7 runs (128 to 129 atoms): 1,923 to 5,241 s each on 32 vCPUs (AMD EPYC, Intel Xeon).", "a r²SCAN search for a saddle in VASP, with the guest's force constants and a descent to its ends, 7 runs (129 atoms): 3,131 to 12,723 s each on 32 vCPUs (AMD EPYC, Intel Xeon).", "a r²SCAN search for a saddle in VASP, from an elastic band, with the guest's force constants and a descent to its ends (129 atoms): 9,335 s on 32 vCPUs (AMD EPYC).", "PBEsol single points in VASP, with and without spin, 4 runs (128 to 129 atoms): 1,951 to 3,133 s each on 16 vCPUs (AMD EPYC, Intel Xeon).", "a search for single sites' forms with the learned potential PET-MAD-S 1.6, which only proposes structures, 2 runs (127 atoms): 418 to 723 s each on 4 vCPUs (AMD EPYC).", "a search for single sites' forms with the learned potential PET-OMat-S 1.0, which only proposes structures, 2 runs (127 atoms): 180 to 318 s each on 4 vCPUs (AMD EPYC).", "a r²SCAN relaxation in VASP, 2 runs (127 atoms): 1,200 to 1,360 s each on 32 vCPUs (AMD EPYC).", "a search for the guest's forms at a vacancy with the learned potential PET-OMat-S 1.0, which only proposes structures, 4 runs (128 atoms): 183 to 399 s each on 8 vCPUs (AMD EPYC).", "a search for the guest's forms at a vacancy with the learned potential PET-MAD-S 1.6, which only proposes structures, 2 runs (128 atoms): 308 to 345 s each on 8 vCPUs (AMD EPYC)."]}